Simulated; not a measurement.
{"material": "R-3c NdAlO₃(0001) on P4₂/mnm MgF₂(101)", "family": "junctions of semiconductors and insulators", "design": {"substrate": "MgF2", "film": "NdAlO3", "fit": 1}, "method": "One abrupt interface between two stoichiometric slabs in vacuum, at 0 K, with the film strained to the substrate. Indices are on the axes of each space group's standard setting. Each crystal was relaxed beforehand in r²SCAN+rVV10 in VASP. The learned potential PET-MAD ranked its faces and endings, and with D3 chose the arrangement, and but for magnetic metals and some other magnets set the film's thinning and inner displacements and each slab's far face, which DFT holds as they are. r²SCAN+rVV10 in our DFT code (PAW, 480 eV, dipole correction) relaxed up to 6 Å on each side of the interface, and the same atoms of each slab alone, for up to three pairs of endings. The values are those of the pair with the highest work of separation less the cost of its two cuts, which is the potential's less what the bare slabs gain in DFT. Band edges are those of the unstrained bulk crystals in HSE06, plus any spin–orbit shift from r²SCAN in VASP, lined up by the atoms' potentials in each slab's middle, and followed to the interface along any field there.", "check_against_measurements": {"summary": "The valence offsets were compared with published measurements on 103 pairs, whatever face was measured, and the conduction offsets on 40, many of them derived from measured gaps. They were 0.91 and 0.93 eV off (root mean square). Half of the valence offsets were within 0.38 eV, but 19 missed by over 1 eV, and the worst by 3.9 eV. Sorted afterwards, those with a face that is said to be made neutral by a partly filled plane, or with a warning of a field, did no better than predicting no change, and those with a gap of over 6 eV were about 1.2 eV off. The work and the dipole are unchecked. About a fifth of the library was added after this comparison: most of its magnets, ordered alloys and semimetals, every crystal of over 24 atoms, and those with Pr, Nd or a noble gas.", "properties": {"valence offset": {"bar": "missed, with a mean error in a change of 0.92 eV, against a bar of 0.35 and 1.76 for predicting no change", "least_change_taken_as_resolved": "0.95 eV"}, "conduction offset": {"bar": "missed, with a mean error in a change of 0.70 eV, against a bar of 0.35 and 1.42 for predicting no change", "least_change_taken_as_resolved": "0.95 eV"}}}, "warnings": ["The 4f electrons of Nd are held in the core, as for a trivalent atom, by pslibrary's PAW files with an added f projector that was set by agreement with VASP.", "In real NdAlO₃, 4f levels can lie inside this gap, which may then be narrower by half an eV or more, and neither code has them.", "Nothing tests how far the two crystals would react in time, or whether this interface could be grown. Other faces, endings or oxygen contents can give very different values."], "caution": "Some of these results are doubtful; see the notes after them.", "substrate": {"formula": "MgF2", "space_group": "P4_2/mnm", "lattice_lengths_A": [4.586, 4.586, 3.027], "face": "(101)", "cells_in_the_ending": 1, "outer_planes_before_relaxing": "F₂, Mg₂ at 0.8 Å, F₂ at 1.5 Å, F₂ at 2.5 Å", "on_the_relaxed_bare_face": "each element's outermost atom lies at a depth of 0.0 Å for F and 0.8 Å for Mg", "hse06_gap_eV": 9.63, "r2scan_rvv10_gap_without_spin_orbit_coupling_eV": 8.14, "spin_orbit_coupling_included": false, "bare_ionisation_energy_eV": 10.64, "bare_electron_affinity_eV": 1.01}, "film": {"formula": "NdAlO3", "space_group": "R-3c", "lattice_lengths_A": [5.316, 5.316, 12.875], "face": "(0001)", "cells_in_the_ending": 2, "outer_planes_before_relaxing": "NdO₃, Al₂ at 1.1 Å, Nd₂O₆ at 2.1 Å", "on_the_relaxed_bare_face": "each element's outermost atom lies at a depth of 0.0 Å for O, 0.3 Å for Nd and 1.3 Å for Al", "note": "The lattice lengths are the unstrained crystal's, and the bare levels the strained film's.", "hse06_gap_eV": 5.68, "r2scan_rvv10_gap_without_spin_orbit_coupling_eV": 4.71, "spin_orbit_coupling_included": true, "bare_ionisation_energy_eV": 7.68, "bare_electron_affinity_eV": 2.0}, "fit": "2 cells of NdAlO₃(0001) on 2 of MgF₂(101), with [2-1-10] along [10-1], in 50.4 Å² and 186 atoms; the film is strained by +3.4% and −0.4% in the plane and −0.5% along its normal", "values": {"valence_offset_eV": 2.65, "conduction_offset_eV": -1.31, "work_of_separation_J_per_m2": 1.49, "shortest_distance_across_A": 1.89, "interface_dipole_eV": -0.32, "alignment": "straddling (type I), with the lower conduction edge in NdAlO₃ and the higher valence edge in NdAlO₃"}, "standard_errors": {}, "definitions": {"valence_offset_eV": "The film's valence edge less the substrate's.", "conduction_offset_eV": "The film's conduction edge less the substrate's.", "work_of_separation_J_per_m2": "The energy to part the interface into two relaxed slabs, with the film still strained.", "shortest_distance_across_A": "The shortest distance between an atom of the substrate and one of the film.", "interface_dipole_eV": "How far joining raises the film's levels against the substrate's, from where a common vacuum level puts them."}, "search": ["the learned potential PET-MAD, with D3's dispersion, relaxed 32 placings, and has a work of separation of 1.41 J/m² for this one", "MgF₂ ends, before relaxing and in one cell of its face, in F₂, Mg₂ at 0.8 Å, F₂ at 1.5 Å, F₂ at 2.5 Å", "NdAlO₃(0001) is made neutral by a partly filled outer plane, and ends, before relaxing and in 2 cells of its face, in NdO₃, Al₂ at 1.1 Å, Nd₂O₆ at 2.1 Å", "the potential has no spin, and was given La in place of Nd"], "other_endings": [], "bonding": "shortest distance across 1.89 Å (O–Mg, the film's atom first); contacts within 1.17 times their covalent radii and 0.7 Å of both atoms' shortest: O–Mg 6.0 per nm² at 1.89–1.97 Å, Al–F 4.0 per nm² at 1.94–2.04 Å, Nd–F 4.0 per nm² at 2.36–2.67 Å", "structure": {"cell_A": [[0.0, 5.495, 0.0], [-9.173, 0.0, 0.0], [0.0, 0.0, 53.76]], "symbols": "F F Mg Mg F F F F Mg Mg F F F F Mg Mg F F F F Mg Mg F F F F Mg Mg F F F F Mg Mg F F F F Mg Mg F F F F Mg Mg F F F F Mg Mg F F F F Mg Mg F F F F Mg Mg F F F F Mg Mg F F F F Mg Mg F F F F Mg Mg F F F F Mg Mg F F F F Mg Mg F F Nd O O O Al Al Nd O O O Nd O O O Al Al Nd O O O Nd O O O Al Al Nd O O O Nd O O O Al Al Nd O O O Nd O O O Al Al Nd O O O Nd O O O Al Al Nd O O O Nd O O O Al Al Nd O O O Nd O O O Al Al Nd O O O Nd O O O Al Al O O Nd O", "substrate_atoms": 96, "positions_from_the_learned_potential_A": [[-3.21, 5.0, 6.9], [-3.68, 2.26, 6.9], [-4.46, 0.72, 7.69], [-2.42, 3.47, 7.69], [-1.4, 1.84, 8.36], [-0.9, 4.58, 8.36], [-3.2, 3.35, 9.48], [-3.68, 0.6, 9.48], [-4.61, 4.5, 10.19], [-2.27, 1.75, 10.19], [-1.4, 0.16, 10.96], [-0.9, 2.9, 10.96], [-3.2, 1.68, 11.97], [-3.68, 4.43, 11.97], [-4.59, 2.84, 12.73], [-2.29, 0.09, 12.73], [-1.39, 4.0, 13.5], [-0.9, 1.25, 13.5], [-3.2, 0.01, 14.49], [-3.68, 2.76, 14.49], [-4.59, 1.17, 15.26], [-2.29, 3.92, 15.26], [-1.39, 2.33, 16.02], [-0.9, 5.08, 16.02], [-3.2, 3.84, 17.02], [-3.68, 1.1, 17.02], [-4.59, 5.0, 17.78], [-2.29, 2.25, 17.78], [-1.39, 0.66, 18.55], [-0.9, 3.41, 18.55], [-3.2, 2.18, 19.55], [-3.68, 4.92, 19.55], [-4.59, 3.33, 20.31], [-2.29, 0.59, 20.31], [-1.39, 4.5, 21.1], [-0.91, 1.74, 21.09], [-3.14, 0.54, 22.17], [-3.69, 3.27, 22.14], [-4.63, 1.66, 22.84], [-2.23, 4.4, 22.87], [-1.43, 2.75, 23.66], [-0.93, 0.12, 23.8], [-3.06, 4.28, 24.68], [-3.78, 1.43, 25.06], [-4.66, 5.04, 25.3], [-2.1, 2.79, 25.51], [-1.25, 1.29, 26.65], [-0.41, 3.83, 26.02], [-7.79, 5.0, 6.9], [-8.26, 2.26, 6.9], [-9.04, 0.72, 7.69], [-7.01, 3.47, 7.69], [-5.99, 1.84, 8.36], [-5.48, 4.58, 8.36], [-7.78, 3.35, 9.48], [-8.27, 0.6, 9.48], [-0.02, 4.5, 10.19], [-6.86, 1.75, 10.19], [-5.98, 0.16, 10.96], [-5.48, 2.9, 10.96], [-7.78, 1.68, 11.97], [-8.27, 4.43, 11.97], [0.0, 2.84, 12.73], [-6.88, 0.09, 12.73], [-5.97, 4.0, 13.5], [-5.49, 1.25, 13.5], [-7.78, 0.01, 14.49], [-8.27, 2.76, 14.49], [0.0, 1.17, 15.26], [-6.88, 3.92, 15.26], [-5.97, 2.33, 16.02], [-5.49, 5.08, 16.02], [-7.78, 3.84, 17.02], [-8.27, 1.1, 17.02], [0.0, 5.0, 17.78], [-6.88, 2.25, 17.78], [-5.97, 0.66, 18.55], [-5.49, 3.41, 18.55], [-7.78, 2.18, 19.55], [-8.27, 4.92, 19.55], [0.0, 3.33, 20.31], [-6.88, 0.59, 20.31], [-5.99, 4.48, 21.04], [-5.39, 1.66, 20.99], [-7.78, 0.53, 22.08], [-8.41, 3.32, 22.13], [-0.0, 1.63, 22.85], [-6.88, 4.39, 22.78], [-6.17, 2.68, 23.22], [-5.42, 0.01, 23.59], [-7.72, 4.73, 24.54], [-8.37, 1.74, 24.72], [-9.12, 0.17, 25.62], [-7.63, 3.21, 25.63], [-7.69, 0.39, 27.13], [-5.64, 3.37, 25.39], [-0.38, 4.99, 46.59], [-7.48, 3.89, 46.33], [-0.22, 1.8, 46.47], [-2.6, 4.67, 46.86], [-3.32, 4.77, 45.33], [-8.02, 2.37, 45.48], [-6.47, 4.79, 44.43], [-1.82, 5.05, 44.38], [-8.53, 0.51, 44.41], [-8.97, 3.3, 44.25], [-1.81, 2.04, 44.37], [-6.51, 2.18, 44.46], [-3.96, 3.35, 44.47], [-4.29, 0.55, 44.56], [-0.32, 4.81, 43.29], [-4.92, 2.03, 43.5], [-3.44, 4.82, 42.2], [-7.99, 4.61, 42.21], [-1.31, 3.56, 42.23], [-0.94, 0.81, 42.25], [-7.93, 2.04, 42.26], [-3.39, 1.84, 42.32], [-5.8, 0.73, 42.3], [-5.56, 3.49, 42.29], [-6.47, 4.79, 41.18], [-1.88, 2.06, 41.18], [-0.36, 4.77, 40.09], [-4.96, 5.01, 40.08], [-2.51, 0.56, 40.08], [-2.78, 3.33, 40.1], [-4.95, 2.02, 40.09], [-0.37, 2.26, 40.08], [-7.1, 3.31, 40.08], [-7.36, 0.59, 40.1], [-3.41, 4.79, 39.02], [-8.0, 2.04, 39.02], [-6.47, 4.81, 37.95], [-1.87, 4.57, 37.96], [-4.32, 3.53, 37.96], [-4.05, 0.75, 37.94], [-1.89, 2.06, 37.95], [-6.46, 1.82, 37.96], [-8.9, 0.78, 37.96], [-8.64, 3.5, 37.94], [-0.36, 4.79, 36.89], [-4.94, 2.04, 36.89], [-3.42, 4.77, 35.82], [-8.02, 5.01, 35.82], [-5.57, 0.56, 35.81], [-5.83, 3.33, 35.83], [-8.01, 2.02, 35.82], [-3.43, 2.26, 35.82], [-0.98, 3.31, 35.81], [-1.25, 0.59, 35.83], [-6.47, 4.79, 34.75], [-1.89, 2.04, 34.75], [-0.36, 4.81, 33.68], [-4.93, 4.57, 33.69], [-7.37, 3.53, 33.69], [-7.11, 0.75, 33.67], [-4.94, 2.06, 33.68], [-0.34, 1.82, 33.69], [-2.79, 0.78, 33.69], [-2.52, 3.5, 33.67], [-3.43, 4.78, 32.57], [-8.02, 2.06, 32.6], [-6.53, 4.8, 31.5], [-1.93, 4.99, 31.45], [-8.7, 0.64, 31.5], [-8.95, 3.37, 31.58], [-1.87, 2.01, 31.56], [-6.5, 2.26, 31.52], [-4.01, 3.29, 31.49], [-4.39, 0.57, 31.53], [-0.38, 4.82, 30.35], [-4.98, 2.02, 30.46], [-3.41, 4.74, 29.29], [-7.95, 4.62, 29.5], [-1.25, 3.41, 29.39], [-1.03, 0.77, 29.24], [-8.06, 2.12, 29.39], [-3.46, 1.7, 29.33], [-5.99, 0.83, 29.34], [-5.49, 3.56, 29.38], [-6.58, 4.77, 28.27], [-1.94, 2.09, 28.4], [-5.05, 5.21, 27.22], [-2.89, 3.11, 27.28], [-5.03, 2.11, 27.33], [-7.16, 3.19, 27.46]], "relaxed_positions_A": [[-3.21, 5.0, 6.9], [-3.68, 2.26, 6.9], [-4.46, 0.72, 7.69], [-2.42, 3.47, 7.69], [-1.4, 1.84, 8.36], [-0.9, 4.58, 8.36], [-3.2, 3.35, 9.48], [-3.68, 0.6, 9.48], [-4.61, 4.5, 10.19], [-2.27, 1.75, 10.19], [-1.4, 0.16, 10.96], [-0.9, 2.9, 10.96], [-3.2, 1.68, 11.97], [-3.68, 4.43, 11.97], [-4.59, 2.84, 12.73], [-2.29, 0.09, 12.73], [-1.39, 4.0, 13.5], [-0.9, 1.25, 13.5], [-3.2, 0.01, 14.49], [-3.68, 2.76, 14.49], [-4.59, 1.17, 15.26], [-2.29, 3.92, 15.26], [-1.39, 2.33, 16.02], [-0.9, 5.08, 16.02], [-3.2, 3.84, 17.02], [-3.68, 1.1, 17.02], [-4.59, 5.0, 17.78], [-2.29, 2.25, 17.78], [-1.39, 0.66, 18.55], [-0.9, 3.41, 18.55], [-3.2, 2.18, 19.55], [-3.68, 4.92, 19.55], [-4.59, 3.33, 20.31], [-2.29, 0.59, 20.31], [-1.4, 4.5, 21.09], [-0.9, 1.73, 21.08], [-3.14, 0.54, 22.17], [-3.69, 3.27, 22.13], [-4.62, 1.65, 22.87], [-2.23, 4.4, 22.88], [-1.44, 2.73, 23.66], [-0.92, 0.11, 23.79], [-3.07, 4.29, 24.67], [-3.79, 1.44, 25.08], [-4.67, 5.02, 25.33], [-2.13, 2.8, 25.52], [-1.28, 1.31, 26.62], [-0.43, 3.82, 26.0], [-7.79, 5.0, 6.9], [-8.26, 2.26, 6.9], [-9.04, 0.72, 7.69], [-7.01, 3.47, 7.69], [-5.99, 1.84, 8.36], [-5.48, 4.58, 8.36], [-7.78, 3.35, 9.48], [-8.27, 0.6, 9.48], [-0.02, 4.5, 10.19], [-6.86, 1.75, 10.19], [-5.98, 0.16, 10.96], [-5.48, 2.9, 10.96], [-7.78, 1.68, 11.97], [-8.27, 4.43, 11.97], [0.0, 2.84, 12.73], [-6.88, 0.09, 12.73], [-5.97, 4.0, 13.5], [-5.49, 1.25, 13.5], [-7.78, 0.01, 14.49], [-8.27, 2.76, 14.49], [0.0, 1.17, 15.26], [-6.88, 3.92, 15.26], [-5.97, 2.33, 16.02], [-5.49, 5.08, 16.02], [-7.78, 3.84, 17.02], [-8.27, 1.1, 17.02], [0.0, 5.0, 17.78], [-6.88, 2.25, 17.78], [-5.97, 0.66, 18.55], [-5.49, 3.41, 18.55], [-7.78, 2.18, 19.55], [-8.27, 4.92, 19.55], [0.0, 3.33, 20.31], [-6.88, 0.59, 20.31], [-6.0, 4.47, 21.03], [-5.39, 1.66, 21.0], [-7.78, 0.53, 22.07], [-8.41, 3.33, 22.13], [-0.0, 1.64, 22.86], [-6.88, 4.39, 22.79], [-6.18, 2.68, 23.22], [-5.41, 0.0, 23.59], [-7.71, 4.72, 24.55], [-8.37, 1.74, 24.72], [-9.12, 0.17, 25.63], [-7.63, 3.19, 25.64], [-7.73, 0.35, 27.13], [-5.61, 3.33, 25.42], [-0.38, 4.99, 46.5], [-7.48, 3.88, 46.24], [-0.22, 1.79, 46.38], [-2.59, 4.66, 46.77], [-3.32, 4.76, 45.24], [-8.01, 2.37, 45.39], [-6.47, 4.78, 44.34], [-1.81, 5.04, 44.3], [-8.53, 0.51, 44.32], [-8.96, 3.29, 44.16], [-1.8, 2.03, 44.28], [-6.51, 2.17, 44.37], [-3.95, 3.34, 44.39], [-4.28, 0.54, 44.48], [-0.31, 4.81, 43.2], [-4.92, 2.02, 43.41], [-3.43, 4.81, 42.12], [-7.98, 4.6, 42.12], [-1.3, 3.55, 42.14], [-0.93, 0.8, 42.16], [-7.92, 2.03, 42.17], [-3.38, 1.84, 42.23], [-5.79, 0.73, 42.21], [-5.55, 3.48, 42.2], [-6.46, 4.78, 41.1], [-1.87, 2.05, 41.09], [-0.36, 4.76, 40.0], [-4.95, 5.0, 40.0], [-2.51, 0.55, 39.99], [-2.77, 3.33, 40.01], [-4.94, 2.01, 40.0], [-0.36, 2.26, 40.0], [-7.09, 3.3, 39.99], [-7.36, 0.58, 40.01], [-3.41, 4.78, 38.93], [-7.99, 2.03, 38.93], [-6.46, 4.81, 37.86], [-1.86, 4.56, 37.87], [-4.31, 3.52, 37.88], [-4.04, 0.74, 37.85], [-1.88, 2.06, 37.86], [-6.45, 1.82, 37.87], [-8.9, 0.77, 37.88], [-8.63, 3.49, 37.85], [-0.35, 4.78, 36.8], [-4.94, 2.04, 36.8], [-3.41, 4.76, 35.73], [-8.01, 5.0, 35.73], [-5.56, 0.55, 35.72], [-5.83, 3.33, 35.74], [-8.0, 2.01, 35.73], [-3.42, 2.26, 35.73], [-0.98, 3.3, 35.72], [-1.24, 0.58, 35.74], [-6.46, 4.78, 34.66], [-1.88, 2.03, 34.66], [-0.35, 4.81, 33.6], [-4.92, 4.56, 33.6], [-7.37, 3.52, 33.61], [-7.1, 0.74, 33.58], [-4.94, 2.06, 33.6], [-0.33, 1.82, 33.6], [-2.78, 0.77, 33.61], [-2.52, 3.49, 33.58], [-3.42, 4.78, 32.5], [-8.01, 2.06, 32.54], [-6.53, 4.8, 31.46], [-1.92, 5.06, 31.39], [-8.64, 0.61, 31.45], [-9.0, 3.35, 31.53], [-1.85, 2.01, 31.51], [-6.49, 2.33, 31.46], [-3.94, 3.25, 31.41], [-4.45, 0.54, 31.48], [-0.37, 4.83, 30.3], [-4.98, 2.01, 30.41], [-3.4, 4.72, 29.28], [-7.93, 4.54, 29.49], [-1.3, 3.44, 29.37], [-0.96, 0.83, 29.22], [-8.06, 2.14, 29.4], [-3.47, 1.6, 29.26], [-6.06, 0.86, 29.31], [-5.43, 3.57, 29.33], [-6.57, 4.77, 28.26], [-1.95, 2.1, 28.38], [-5.07, 5.26, 27.21], [-2.94, 3.15, 27.29], [-5.04, 2.1, 27.35], [-7.14, 3.15, 27.47]], "largest_force_eV_per_A": 0.07}, "notes_on_the_results": {"warnings": ["In the slab of NdAlO₃, the elements' potentials have shifted from the bulk's by amounts that differ by 0.33 eV, and their mean places its edges.", "NdAlO₃'s bare levels, and so the dipole, are those of its partly filled plane, and may be far from a real surface's. So may the line-up, where the crystals hardly bond.", "The joined cell has rearranged, moving an atom of F in MgF₂ by 2.2 Å, and another search could end elsewhere.", "The crystals have begun to react or mix, and the values include that. These atoms have lost at least half of their shortest bonds to their own crystal, and are bonded to the other: 1 F of MgF₂ (from Mg to Al)."]}, "run_times": ["structure search with the learned potential PET-MAD and D3 (186 atoms): 580 s on 16 vCPUs (AMD EPYC).", "r²SCAN+rVV10 potentials and edges of a bulk crystal in our DFT code, 2 runs (6 to 10 atoms): 3 to 5 s each on 16 vCPUs (AMD EPYC).", "HSE06 band edges of a bulk crystal in our DFT code (6 atoms): 5 s on 16 vCPUs (Intel Xeon).", "HSE06 band edges of a bulk crystal in our DFT code (10 atoms): 22 s on 16 vCPUs (AMD EPYC).", "r²SCAN+rVV10 relaxation of a slab in our DFT code, 3 runs (90 to 186 atoms): 114 to 416 s each on 16 vCPUs (AMD EPYC).", "r²SCAN+rVV10 single point of a slab in our DFT code, 3 runs (90 to 186 atoms): 29 to 194 s each on 16 vCPUs (AMD EPYC, Intel Xeon)."]}